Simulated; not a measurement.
{"material": "P4₂/nmc HfO₂(001) on Pca2₁ ZrO₂(100)", "family": "junctions of semiconductors and insulators", "design": {"substrate": "ZrO2 Pca2_1", "film": "HfO2 P4_2/nmc", "fit": 1}, "method": "One abrupt interface between two stoichiometric slabs in vacuum, at 0 K, with the film strained to the substrate. Indices are on the axes of each space group's standard setting. Each crystal was relaxed beforehand in r²SCAN+rVV10 in VASP. The learned potential PET-MAD ranked its faces and endings, and with D3 chose the arrangement, and but for magnetic metals and some other magnets set the film's thinning and inner displacements and each slab's far face, which DFT holds as they are. r²SCAN+rVV10 in our DFT code (PAW, 480 eV, dipole correction) relaxed up to 6 Å on each side of the interface, and the same atoms of each slab alone, for up to three pairs of endings. The values are those of the pair with the highest work of separation less the cost of its two cuts, which is the potential's less what the bare slabs gain in DFT. Band edges are those of the unstrained bulk crystals in HSE06, plus any spin–orbit shift from r²SCAN in VASP, lined up by the atoms' potentials in each slab's middle, and followed to the interface along any field there.", "check_against_measurements": {"summary": "The valence offsets were compared with published measurements on 103 pairs, whatever face was measured, and the conduction offsets on 40, many of them derived from measured gaps. They were 0.91 and 0.93 eV off (root mean square). Half of the valence offsets were within 0.38 eV, but 19 missed by over 1 eV, and the worst by 3.9 eV. Sorted afterwards, those with a face that is said to be made neutral by a partly filled plane, or with a warning of a field, did no better than predicting no change, and those with a gap of over 6 eV were about 1.2 eV off. The work and the dipole are unchecked. About a fifth of the library was added after this comparison: most of its magnets, ordered alloys and semimetals, every crystal of over 24 atoms, and those with Pr, Nd or a noble gas.", "properties": {"valence offset": {"bar": "missed, with a mean error in a change of 0.92 eV, against a bar of 0.35 and 1.76 for predicting no change", "least_change_taken_as_resolved": "0.95 eV"}, "conduction offset": {"bar": "missed, with a mean error in a change of 0.70 eV, against a bar of 0.35 and 1.42 for predicting no change", "least_change_taken_as_resolved": "0.95 eV"}}}, "warnings": ["Nothing tests how far the two crystals would react in time, or whether this interface could be grown. Other faces, endings or oxygen contents can give very different values."], "caution": "Some of these results are doubtful; see the notes after them.", "substrate": {"formula": "ZrO2", "space_group": "Pca2_1", "lattice_lengths_A": [5.272, 5.064, 5.085], "face": "(100)", "cells_in_the_ending": 1, "outer_planes_before_relaxing": "O, O at 0.5 Å, Zr at 1.1 Å, Zr at 1.4 Å (the cut goes through a plane of O₂, and leaves it partly filled, with O)", "on_the_relaxed_bare_face": "each element's outermost atom lies at a depth of 0.0 Å for O and 0.9 Å for Zr", "hse06_gap_eV": 5.5, "r2scan_rvv10_gap_without_spin_orbit_coupling_eV": 4.39, "spin_orbit_coupling_included": true, "bare_ionisation_energy_eV": 8.54, "bare_electron_affinity_eV": 3.04}, "film": {"formula": "HfO2", "space_group": "P4_2/nmc", "lattice_lengths_A": [3.564, 3.564, 5.152], "face": "(001)", "cells_in_the_ending": 1, "outer_planes_before_relaxing": "O, Hf at 1.0 Å, O at 2.1 Å, O at 2.6 Å", "on_the_relaxed_bare_face": "each element's outermost atom lies at a depth of 0.0 Å for O and 0.9 Å for Hf", "note": "The lattice lengths are the unstrained crystal's, and the bare levels the strained film's.", "hse06_gap_eV": 6.3, "r2scan_rvv10_gap_without_spin_orbit_coupling_eV": 5.16, "spin_orbit_coupling_included": true, "bare_ionisation_energy_eV": 9.03, "bare_electron_affinity_eV": 2.73}, "fit": "2 cells of HfO₂(001) on 1 of ZrO₂(100), with [1-10] along [010], in 25.8 Å² and 84 atoms; the film is strained by +0.9% and +0.5% in the plane and −0.1% along its normal", "values": {"valence_offset_eV": -0.1, "conduction_offset_eV": 0.71, "work_of_separation_J_per_m2": 3.54, "shortest_distance_across_A": 2.14, "interface_dipole_eV": 0.4, "alignment": "between types I and II, as the two valence edges are nearly level"}, "standard_errors": {}, "definitions": {"valence_offset_eV": "The film's valence edge less the substrate's.", "conduction_offset_eV": "The film's conduction edge less the substrate's.", "work_of_separation_J_per_m2": "The energy to part the interface into two relaxed slabs, with the film still strained.", "shortest_distance_across_A": "The shortest distance between an atom of the substrate and one of the film.", "interface_dipole_eV": "How far joining raises the film's levels against the substrate's, from where a common vacuum level puts them."}, "search": ["the learned potential PET-MAD, with D3's dispersion, relaxed 32 placings, and has a work of separation of 3.43 J/m² for this one", "ZrO₂ ends, before relaxing and in one cell of its face, in O, O at 0.5 Å, Zr at 1.1 Å, Zr at 1.4 Å (the cut goes through a plane of O₂, and leaves it partly filled, with O)", "HfO₂ ends, before relaxing and in one cell of its face, in O, Hf at 1.0 Å, O at 2.1 Å, O at 2.6 Å"], "other_endings": [], "bonding": "shortest distance across 2.14 Å (Hf–O, the film's atom first); contacts within 1.17 times their covalent radii and 0.7 Å of both atoms' shortest: Hf–O 11.6 per nm² at 2.14–2.26 Å, O–Zr 11.6 per nm² at 2.16–2.28 Å", "structure": {"cell_A": [[5.064, 0.0, 0.0], [0.0, 5.085, 0.0], [0.0, 0.0, 50.4]], "symbols": "O O Zr Zr O O O O Zr Zr O O O O Zr Zr O O O O Zr Zr O O O O Zr Zr O O O O Zr Zr O O O O Zr Zr O O O Hf O O Hf O O Hf O O Hf O O Hf O O Hf O O Hf O O Hf O O Hf O O Hf O O Hf O O Hf O O Hf O O Hf O", "substrate_atoms": 42, "positions_from_the_learned_potential_A": [[0.03, 3.84, 7.18], [2.51, 1.14, 7.36], [1.22, 2.55, 8.13], [3.83, 5.04, 8.28], [2.74, 3.48, 8.98], [0.1, 1.27, 9.24], [0.11, 3.8, 9.78], [2.77, 0.86, 10.11], [3.85, 2.54, 10.73], [1.19, 5.06, 11.01], [2.21, 3.31, 11.61], [4.89, 1.26, 12.03], [4.88, 3.8, 12.35], [2.17, 0.71, 12.82], [1.18, 2.55, 13.36], [3.88, 0.01, 13.68], [2.89, 3.25, 14.22], [0.19, 1.27, 14.74], [0.19, 3.81, 14.93], [2.89, 0.71, 15.46], [3.88, 2.55, 15.99], [1.18, 0.01, 16.32], [2.17, 3.25, 16.85], [4.87, 1.27, 17.38], [4.87, 3.81, 17.56], [2.17, 0.71, 18.09], [1.18, 2.55, 18.63], [3.88, 0.01, 18.95], [2.89, 3.25, 19.49], [0.19, 1.27, 20.01], [0.19, 3.81, 20.21], [2.88, 0.72, 20.72], [3.88, 2.55, 21.26], [1.18, 0.01, 21.58], [2.19, 3.27, 22.13], [4.88, 1.27, 22.64], [4.88, 3.81, 22.86], [2.19, 0.74, 23.34], [1.18, 2.55, 23.9], [3.87, 0.01, 24.22], [2.87, 3.3, 24.79], [0.17, 1.26, 25.26], [0.02, 1.24, 43.22], [1.29, 5.06, 42.29], [2.56, 1.24, 41.37], [0.02, 1.24, 40.62], [1.27, 2.53, 39.66], [2.55, 1.27, 38.67], [0.02, 1.28, 38.06], [1.28, 5.08, 37.05], [2.55, 1.26, 36.03], [0.02, 1.26, 35.51], [1.28, 2.54, 34.48], [2.55, 1.27, 33.45], [0.02, 1.27, 32.94], [1.28, 5.08, 31.91], [2.78, 1.01, 31.01], [0.15, 1.26, 30.39], [1.2, 2.55, 29.16], [2.25, 0.86, 28.5], [4.89, 1.26, 27.84], [1.19, 0.01, 26.84], [2.83, 0.79, 25.94], [2.55, 3.78, 43.22], [3.82, 2.51, 42.29], [0.03, 3.78, 41.37], [2.55, 3.78, 40.62], [3.8, 5.07, 39.66], [0.02, 3.81, 38.67], [2.56, 3.82, 38.06], [3.81, 2.54, 37.05], [0.01, 3.8, 36.03], [2.55, 3.81, 35.51], [3.81, 5.08, 34.48], [0.02, 3.81, 33.45], [2.55, 3.81, 32.94], [3.81, 2.54, 31.91], [0.06, 3.8, 30.82], [2.64, 3.56, 30.22], [3.86, 0.02, 29.44], [4.9, 3.8, 28.16], [2.26, 3.38, 27.46], [3.87, 2.54, 26.53], [0.18, 3.8, 25.52]], "relaxed_positions_A": [[0.03, 3.84, 7.18], [2.51, 1.14, 7.36], [1.22, 2.55, 8.13], [3.83, 5.04, 8.28], [2.74, 3.48, 8.98], [0.1, 1.27, 9.24], [0.11, 3.8, 9.78], [2.77, 0.86, 10.11], [3.85, 2.54, 10.73], [1.19, 5.06, 11.01], [2.21, 3.31, 11.61], [4.89, 1.26, 12.03], [4.88, 3.8, 12.35], [2.17, 0.71, 12.82], [1.18, 2.55, 13.36], [3.88, 0.01, 13.68], [2.89, 3.25, 14.22], [0.19, 1.27, 14.74], [0.19, 3.81, 14.93], [2.89, 0.71, 15.46], [3.88, 2.55, 15.99], [1.18, 0.01, 16.32], [2.17, 3.25, 16.85], [4.87, 1.27, 17.38], [4.87, 3.81, 17.56], [2.17, 0.71, 18.09], [1.18, 2.55, 18.63], [3.88, 0.01, 18.95], [2.89, 3.25, 19.49], [0.19, 1.27, 20.01], [0.19, 3.81, 20.21], [2.89, 0.72, 20.72], [3.88, 2.55, 21.26], [1.18, 0.01, 21.58], [2.19, 3.27, 22.13], [4.87, 1.27, 22.64], [4.88, 3.81, 22.86], [2.19, 0.73, 23.34], [1.19, 2.55, 23.9], [3.88, 0.01, 24.22], [2.87, 3.29, 24.79], [0.18, 1.27, 25.26], [0.02, 1.26, 43.22], [1.28, 5.07, 42.28], [2.55, 1.25, 41.36], [0.02, 1.26, 40.62], [1.27, 2.54, 39.65], [2.55, 1.29, 38.67], [0.02, 1.29, 38.05], [1.27, 5.09, 37.05], [2.54, 1.28, 36.02], [0.01, 1.28, 35.5], [1.28, 2.55, 34.48], [2.54, 1.28, 33.45], [0.01, 1.28, 32.93], [1.27, 5.09, 31.9], [2.79, 1.0, 31.0], [0.16, 1.26, 30.39], [1.2, 2.56, 29.16], [2.23, 0.85, 28.51], [4.88, 1.27, 27.84], [1.19, 0.02, 26.84], [2.84, 0.78, 25.95], [2.55, 3.8, 43.22], [3.81, 2.53, 42.28], [0.02, 3.8, 41.36], [2.55, 3.8, 40.62], [3.8, 5.08, 39.65], [0.02, 3.83, 38.67], [2.55, 3.83, 38.05], [3.81, 2.55, 37.05], [0.01, 3.82, 36.02], [2.54, 3.82, 35.5], [3.81, 5.09, 34.48], [0.01, 3.82, 33.45], [2.54, 3.82, 32.93], [3.81, 2.55, 31.9], [0.07, 3.81, 30.81], [2.66, 3.54, 30.21], [3.86, 0.03, 29.43], [4.9, 3.8, 28.16], [2.25, 3.36, 27.45], [3.87, 2.55, 26.53], [0.18, 3.81, 25.52]], "largest_force_eV_per_A": 0.065}, "notes_on_the_results": {"warnings": ["ZrO₂'s bare levels, and so the dipole, are those of its partly filled plane, and may be far from a real surface's. So may the line-up, where the crystals hardly bond."]}, "run_times": ["structure search with the learned potential PET-MAD and D3 (84 atoms): 207 s on 16 vCPUs (AMD EPYC).", "r²SCAN+rVV10 potentials and edges of a bulk crystal in our DFT code, 2 runs (6 to 12 atoms): 4 to 8 s each on 16 vCPUs (AMD EPYC, Intel Xeon).", "HSE06 band edges of a bulk crystal in our DFT code, 2 runs (6 to 12 atoms): 7 to 8 s each on 16 vCPUs (AMD EPYC).", "r²SCAN+rVV10 relaxation of a slab in our DFT code, 3 runs (42 to 84 atoms): 25 to 147 s each on 16 vCPUs (AMD EPYC, Intel Xeon).", "r²SCAN+rVV10 single point of a slab in our DFT code, 3 runs (42 to 84 atoms): 21 to 85 s each on 16 vCPUs (Intel Xeon)."]}